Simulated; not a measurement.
{"material": "Fddd RuGa₂(010) on P6₃mc CuI(10-10)", "family": "junctions of semiconductors and insulators", "design": {"substrate": "CuI P6_3mc", "film": "RuGa2", "fit": 1}, "method": "One abrupt interface between two stoichiometric slabs in vacuum, at 0 K, with the film strained to the substrate. Indices are on the axes of each space group's standard setting. Each crystal was relaxed beforehand in r²SCAN+rVV10 in VASP. The learned potential PET-MAD ranked its faces and endings, and with D3 chose the arrangement, and but for magnetic metals and some other magnets set the film's thinning and inner displacements and each slab's far face, which DFT holds as they are. r²SCAN+rVV10 in our DFT code (PAW, 480 eV, dipole correction) relaxed up to 6 Å on each side of the interface, and the same atoms of each slab alone, for up to three pairs of endings. The values are those of the pair with the highest work of separation less the cost of its two cuts, which is the potential's. Band edges are those of the unstrained bulk crystals in HSE06, plus any spin–orbit shift from r²SCAN in VASP, lined up by the atoms' potentials in each slab's middle, and followed to the interface along any field there.", "check_against_measurements": {"summary": "The valence offsets were compared with published measurements on 103 pairs, whatever face was measured, and the conduction offsets on 40, many of them derived from measured gaps. They were 0.91 and 0.93 eV off (root mean square). Half of the valence offsets were within 0.38 eV, but 19 missed by over 1 eV, and the worst by 3.9 eV. Sorted afterwards, those with a face that is said to be made neutral by a partly filled plane, or with a warning of a field, did no better than predicting no change, and those with a gap of over 6 eV were about 1.2 eV off. The work and the dipole are unchecked. About a fifth of the library was added after this comparison: most of its magnets, ordered alloys and semimetals, every crystal of over 24 atoms, and those with Pr, Nd or a noble gas.", "properties": {"valence offset": {"bar": "missed, with a mean error in a change of 0.92 eV, against a bar of 0.35 and 1.76 for predicting no change", "least_change_taken_as_resolved": "0.95 eV"}, "conduction offset": {"bar": "missed, with a mean error in a change of 0.70 eV, against a bar of 0.35 and 1.42 for predicting no change", "least_change_taken_as_resolved": "0.95 eV"}}}, "warnings": ["Nothing tests whether the two crystals would react, or whether this interface could be grown. Other faces, endings or oxygen contents can give very different values."], "caution": "Some of these results are doubtful; see the notes after them.", "substrate": {"formula": "CuI", "space_group": "P6_3mc", "lattice_lengths_A": [4.216, 4.216, 6.964], "face": "(10-10)", "cells_in_the_ending": 1, "outer_planes_before_relaxing": "CuI, CuI at 1.2 Å", "hse06_gap_eV": 2.59, "r2scan_rvv10_gap_without_spin_orbit_coupling_eV": 1.72, "spin_orbit_coupling_included": true, "bare_ionisation_energy_eV": 5.5, "bare_electron_affinity_eV": 2.91}, "film": {"formula": "RuGa2", "space_group": "Fddd", "lattice_lengths_A": [4.714, 8.158, 8.668], "face": "(010)", "cells_in_the_ending": 1, "outer_planes_before_relaxing": "Ga, Ru at 0.7 Å, Ga at 1.3 Å, Ga at 2.0 Å", "note": "The lattice lengths are the unstrained crystal's, and the bare levels the strained film's.", "hse06_gap_eV": 0.59, "r2scan_rvv10_gap_without_spin_orbit_coupling_eV": 0.28, "spin_orbit_coupling_included": true, "bare_ionisation_energy_eV": 4.7, "bare_electron_affinity_eV": 4.12}, "fit": "3 cells of RuGa₂(010) on 2 of CuI(10-10), with [301] along [1-21-3], in 58.7 Å² and 139 atoms; the film is strained by −1.5% and −2.7% in the plane and +1.9% along its normal", "values": {"valence_offset_eV": 1.09, "conduction_offset_eV": -0.92, "work_of_separation_J_per_m2": 1.2, "shortest_distance_across_A": 2.42, "interface_dipole_eV": 0.29, "alignment": "straddling (type I), with the lower conduction edge in RuGa₂ and the higher valence edge in RuGa₂"}, "standard_errors": {}, "definitions": {"valence_offset_eV": "The film's valence edge less the substrate's.", "conduction_offset_eV": "The film's conduction edge less the substrate's.", "work_of_separation_J_per_m2": "The energy to part the interface into two relaxed slabs, with the film still strained.", "shortest_distance_across_A": "The shortest distance between an atom of the substrate and one of the film.", "interface_dipole_eV": "How far joining raises the film's levels against the substrate's, from where a common vacuum level puts them."}, "search": ["the learned potential PET-MAD, with D3's dispersion, relaxed 32 placings, and has a work of separation of 1.14 J/m² for this one", "CuI ends, before relaxing and in one cell of its face, in CuI, CuI at 1.2 Å", "RuGa₂ ends, before relaxing and in one cell of its face, in Ga, Ru at 0.7 Å, Ga at 1.3 Å, Ga at 2.0 Å"], "other_endings": [], "bonding": "shortest distance across 2.42 Å (Ga–Cu, the film's atom first); contacts within 1.17 times their covalent radii and 0.7 Å of both atoms' shortest: Ga–Cu 6.8 per nm² at 2.42–2.68 Å, Ru–Cu 5.1 per nm² at 2.54–2.72 Å, Ru–I 3.4 per nm² at 2.78–2.79 Å, Ga–I 1.7 per nm² at 2.99 Å", "structure": {"cell_A": [[4.216, 6.964, 0.0], [-4.216, 6.964, 0.0], [0.0, 0.0, 53.76]], "symbols": "Cu I Cu I Cu I Cu I Cu I Cu I Cu I Cu I Cu I Cu I Cu I Cu I Cu I Cu I Cu I Cu I Cu I Cu I Cu I Cu I Ga Ru Ga Ga Ru Ga Ga Ru Ga Ga Ru Ga Ga Ru Ga Ga Ru Ga Ga Ru Ga Ga Ru Ga Ga Ru Ga Ga Ru Ga Ga Ru Ga Ga Ru Ga Ga Ru Ga Ga Ru Ga Ga Ru Ga Ga Ru Ga Ga Ru Ga Ga Ru Ga Ga Ru Ga Ga Ru Ga Ga Ru Ga Ga Ru Ga Ga Ru Ga Ga Ru Ga Ga Ru Ga Ga Ru Ga Ga Ru Ga Ga Ru Ga Ga Ru Ga Ga Ru Ga Ga Ru Ga Ga Ru Ga Ga Ru Ga", "substrate_atoms": 40, "positions_from_the_learned_potential_A": [[3.69, 6.65, 8.36], [-0.15, 4.54, 7.04], [1.96, 3.82, 8.31], [-2.57, 8.11, 8.3], [-2.03, 7.03, 10.58], [2.1, 4.44, 10.82], [0.0, 3.48, 11.98], [0.0, 0.9, 11.98], [-0.0, 6.97, 14.42], [-0.0, 11.35, 14.42], [2.11, 3.48, 15.64], [-2.11, 7.86, 15.64], [-2.11, 6.97, 18.07], [2.11, 4.38, 18.07], [0.0, 3.51, 19.3], [0.01, 0.92, 19.28], [0.13, 7.09, 21.89], [-0.03, 11.25, 21.7], [1.99, 3.87, 23.17], [-2.15, 7.88, 22.88], [-0.53, 6.65, 8.36], [-0.15, 11.5, 7.04], [-2.25, 3.82, 8.31], [1.64, 8.11, 8.3], [2.18, 7.03, 10.58], [-2.11, 4.44, 10.82], [0.0, 10.45, 11.98], [0.0, 7.86, 11.98], [-0.0, 0.0, 14.42], [-0.0, 4.38, 14.42], [-2.11, 3.48, 15.64], [2.11, 7.86, 15.64], [2.11, 6.97, 18.07], [-2.11, 4.38, 18.07], [0.0, 10.44, 19.25], [0.01, 7.86, 19.31], [0.02, 13.76, 21.67], [-0.09, 4.52, 21.68], [-1.9, 4.4, 24.14], [2.31, 8.16, 22.74], [0.19, 7.87, 46.72], [2.3, 6.7, 45.94], [0.19, 5.55, 45.47], [2.3, 4.39, 44.81], [0.19, 7.87, 43.94], [2.3, 6.71, 43.37], [0.19, 5.55, 42.62], [2.3, 4.38, 41.91], [0.19, 7.87, 41.29], [2.3, 6.7, 40.56], [0.19, 5.55, 39.89], [2.3, 4.39, 39.22], [0.19, 7.87, 38.49], [2.3, 6.7, 37.81], [0.19, 5.54, 37.14], [2.3, 4.38, 36.41], [0.19, 7.87, 35.73], [2.3, 6.71, 35.06], [0.19, 5.55, 34.33], [2.3, 4.38, 33.65], [0.19, 7.87, 32.98], [2.3, 6.7, 32.25], [0.19, 5.55, 31.57], [2.3, 4.39, 30.9], [0.19, 7.87, 30.17], [2.29, 6.71, 29.54], [0.18, 5.55, 28.85], [2.3, 4.39, 28.16], [0.19, 7.86, 27.47], [2.3, 6.69, 26.64], [0.15, 5.48, 26.05], [2.32, 4.39, 25.62], [0.27, 7.72, 24.87], [0.19, 3.22, 46.72], [-1.91, 9.03, 45.94], [0.19, 0.9, 45.47], [-1.91, 6.71, 44.81], [0.19, 3.22, 43.94], [-1.91, 9.03, 43.37], [0.19, 0.9, 42.62], [-1.92, 6.7, 41.91], [0.19, 3.22, 41.29], [-1.92, 9.03, 40.56], [0.19, 0.9, 39.89], [-1.92, 6.71, 39.22], [0.19, 3.22, 38.49], [-1.92, 9.02, 37.81], [0.19, 0.9, 37.14], [-1.92, 6.7, 36.41], [0.19, 3.22, 35.73], [-1.92, 9.03, 35.06], [0.19, 0.9, 34.33], [-1.92, 6.7, 33.65], [0.19, 3.22, 32.98], [-1.92, 9.03, 32.25], [0.19, 0.9, 31.57], [-1.92, 6.71, 30.9], [0.19, 3.22, 30.17], [-1.91, 9.03, 29.53], [0.2, 0.89, 28.86], [-1.91, 6.72, 28.09], [0.17, 3.22, 27.51], [-1.89, 9.06, 26.67], [0.21, 0.9, 26.13], [-1.94, 6.72, 25.38], [0.3, 3.21, 24.8], [0.19, 12.51, 46.72], [-1.91, 4.38, 45.94], [0.19, 10.19, 45.47], [2.3, 9.03, 44.81], [0.19, 12.51, 43.94], [-1.91, 4.39, 43.37], [0.19, 10.19, 42.62], [2.3, 9.03, 41.91], [0.19, 12.51, 41.29], [-1.92, 4.38, 40.56], [0.19, 10.19, 39.89], [2.3, 9.03, 39.22], [0.19, 12.51, 38.49], [-1.92, 4.38, 37.81], [0.19, 10.19, 37.14], [2.3, 9.03, 36.41], [0.19, 12.51, 35.73], [-1.92, 4.39, 35.06], [0.19, 10.19, 34.33], [2.3, 9.02, 33.65], [0.19, 12.51, 32.98], [-1.92, 4.38, 32.25], [0.19, 10.19, 31.57], [2.3, 9.03, 30.9], [0.19, 12.51, 30.17], [-1.92, 4.38, 29.54], [0.2, 10.18, 28.81], [2.3, 9.0, 28.1], [0.22, 12.52, 27.52], [-1.96, 4.36, 26.71], [0.21, 10.17, 25.83], [2.34, 9.01, 25.38], [0.07, 12.53, 24.77]], "relaxed_positions_A": [[3.69, 6.65, 8.36], [-0.15, 4.54, 7.04], [1.96, 3.82, 8.31], [-2.57, 8.11, 8.3], [-2.03, 7.03, 10.58], [2.1, 4.44, 10.82], [0.0, 3.48, 11.98], [0.0, 0.9, 11.98], [0.0, 6.97, 14.42], [0.0, 11.35, 14.42], [2.11, 3.48, 15.64], [-2.11, 7.86, 15.64], [-2.11, 6.97, 18.07], [2.11, 4.38, 18.07], [0.0, 3.51, 19.31], [0.0, 0.92, 19.27], [0.11, 7.07, 21.77], [-0.05, 11.27, 21.69], [2.02, 3.69, 23.17], [-2.14, 7.86, 22.87], [-0.53, 6.65, 8.36], [-0.15, 11.5, 7.04], [-2.25, 3.82, 8.31], [1.64, 8.11, 8.3], [2.18, 7.03, 10.58], [-2.11, 4.44, 10.82], [0.0, 10.45, 11.98], [0.0, 7.86, 11.98], [0.0, 0.0, 14.42], [0.0, 4.38, 14.42], [-2.11, 3.48, 15.64], [2.11, 7.86, 15.64], [2.11, 6.97, 18.07], [-2.11, 4.38, 18.07], [0.0, 10.45, 19.27], [0.0, 7.87, 19.27], [-0.02, 13.82, 21.66], [-0.1, 4.51, 21.69], [-1.85, 4.4, 24.02], [2.23, 8.18, 22.73], [0.2, 7.87, 46.79], [2.31, 6.71, 46.0], [0.2, 5.55, 45.54], [2.31, 4.39, 44.88], [0.2, 7.87, 44.01], [2.31, 6.71, 43.44], [0.2, 5.55, 42.69], [2.3, 4.39, 41.98], [0.2, 7.87, 41.36], [2.3, 6.71, 40.63], [0.19, 5.55, 39.96], [2.3, 4.39, 39.28], [0.2, 7.87, 38.55], [2.3, 6.71, 37.88], [0.2, 5.55, 37.2], [2.3, 4.39, 36.47], [0.19, 7.87, 35.8], [2.3, 6.71, 35.12], [0.2, 5.55, 34.39], [2.3, 4.39, 33.72], [0.2, 7.87, 33.05], [2.3, 6.71, 32.31], [0.19, 5.55, 31.64], [2.3, 4.39, 30.97], [0.2, 7.87, 30.24], [2.3, 6.71, 29.56], [0.19, 5.54, 28.91], [2.3, 4.39, 28.19], [0.19, 7.87, 27.52], [2.32, 6.69, 26.72], [0.18, 5.5, 26.16], [2.34, 4.42, 25.58], [0.28, 7.73, 24.96], [0.2, 3.23, 46.79], [-1.91, 9.03, 46.0], [0.2, 0.91, 45.54], [-1.91, 6.71, 44.88], [0.2, 3.23, 44.01], [-1.91, 9.03, 43.44], [0.2, 0.91, 42.69], [-1.91, 6.71, 41.98], [0.2, 3.23, 41.36], [-1.91, 9.03, 40.63], [0.19, 0.91, 39.96], [-1.91, 6.71, 39.28], [0.2, 3.23, 38.55], [-1.91, 9.03, 37.88], [0.2, 0.9, 37.2], [-1.91, 6.71, 36.47], [0.19, 3.23, 35.8], [-1.91, 9.03, 35.12], [0.2, 0.91, 34.39], [-1.91, 6.71, 33.72], [0.2, 3.23, 33.05], [-1.91, 9.03, 32.31], [0.19, 0.91, 31.64], [-1.91, 6.71, 30.97], [0.2, 3.23, 30.24], [-1.91, 9.04, 29.55], [0.2, 0.9, 28.9], [-1.9, 6.71, 28.17], [0.17, 3.22, 27.51], [-1.91, 9.06, 26.7], [0.21, 0.88, 26.15], [-1.92, 6.71, 25.39], [0.3, 3.24, 24.81], [0.2, 12.51, 46.79], [-1.91, 4.39, 46.0], [0.2, 10.19, 45.54], [2.31, 9.03, 44.88], [0.2, 12.51, 44.01], [-1.91, 4.39, 43.44], [0.2, 10.19, 42.69], [2.3, 9.03, 41.98], [0.2, 12.51, 41.36], [-1.91, 4.39, 40.63], [0.19, 10.19, 39.96], [2.3, 9.03, 39.28], [0.2, 12.51, 38.55], [-1.91, 4.39, 37.88], [0.2, 10.19, 37.2], [2.3, 9.03, 36.47], [0.19, 12.51, 35.8], [-1.91, 4.39, 35.12], [0.2, 10.19, 34.39], [2.3, 9.03, 33.72], [0.2, 12.51, 33.05], [-1.91, 4.39, 32.31], [0.19, 10.19, 31.64], [2.3, 9.03, 30.97], [0.2, 12.51, 30.24], [-1.91, 4.39, 29.58], [0.2, 10.2, 28.87], [2.3, 9.02, 28.18], [0.22, 12.52, 27.53], [-1.94, 4.37, 26.7], [0.2, 10.17, 26.05], [2.35, 9.02, 25.39], [0.16, 12.45, 24.78]], "largest_force_eV_per_A": 0.043}, "notes_on_the_results": {"warnings": ["Alone, the slab of RuGa₂ has states deep in its gap, as a face that isn't fully reconstructed does. Its bare levels, the dipole and the work may therefore be far from a real surface's.", "The joined cell has next to no gap in r²SCAN, so the offsets depend on how the states there are filled.", "The joined cell has rearranged, moving an atom of Cu in CuI by 1.4 Å, and another search could end elsewhere.", "Alone, the slab of CuI has rearranged, moving an atom of Cu by 1.4 Å. Its bare levels are that slab's, and the work is measured against it."]}, "run_times": ["structure search with the learned potential PET-MAD and D3 (139 atoms): 221 s on 16 vCPUs (AMD EPYC).", "r²SCAN+rVV10 potentials and edges of a bulk crystal in our DFT code, 2 runs (4 to 6 atoms): 5 to 6 s each on 16 vCPUs (AMD EPYC).", "HSE06 band edges of a bulk crystal in our DFT code, 2 runs (4 to 6 atoms): 8 to 21 s each on 16 vCPUs (AMD EPYC).", "r²SCAN+rVV10 relaxation of a slab in our DFT code, 3 runs (40 to 139 atoms): 24 to 412 s each on 16 vCPUs (AMD EPYC, Intel Xeon).", "r²SCAN+rVV10 single point of a slab in our DFT code, 3 runs (40 to 139 atoms): 42 to 403 s each on 16 vCPUs (AMD EPYC, Intel Xeon)."]}